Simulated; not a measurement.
{"material": "Cmc2₁ Bi₂GeO₅(100) on P31c Si₃N₄(10-10)", "family": "junctions of semiconductors and insulators", "design": {"substrate": "Si3N4 P31c", "film": "Bi2GeO5", "fit": 1}, "method": "One abrupt interface between two stoichiometric slabs in vacuum, at 0 K, with the film strained to the substrate. Indices are on the axes of each space group's standard setting. Each crystal was relaxed beforehand in r²SCAN+rVV10 in VASP. The learned potential PET-MAD ranked its faces and endings, and with D3 chose the arrangement, and but for magnetic metals and some other magnets set the film's thinning and inner displacements and each slab's far face, which DFT holds as they are. r²SCAN+rVV10 in our DFT code (PAW, 480 eV, dipole correction) relaxed up to 6 Å on each side of the interface, and the same atoms of each slab alone, for up to three pairs of endings. The values are those of the pair with the highest work of separation less the cost of its two cuts, which is the potential's less what the bare slabs gain in DFT. Band edges are those of the unstrained bulk crystals in HSE06, plus any spin–orbit shift, lined up by the atoms' potentials in each slab's middle, and followed to the interface along any field there. The spin–orbit shifts of Bi₂GeO₅ are HSE06's own, on that build. They're how far the whole zone's edges move, against the mean potential, when the coupling is turned on.", "check_against_measurements": {"summary": "The valence offsets were compared with published measurements on 103 pairs, whatever face was measured, and the conduction offsets on 40, many of them derived from measured gaps. They were 0.91 and 0.93 eV off (root mean square). Half of the valence offsets were within 0.38 eV, but 19 missed by over 1 eV, and the worst by 3.9 eV. Sorted afterwards, those with a face that is said to be made neutral by a partly filled plane, or with a warning of a field, did no better than predicting no change, and those with a gap of over 6 eV were about 1.2 eV off. The work and the dipole are unchecked. About a fifth of the library was added after this comparison: most of its magnets, ordered alloys and semimetals, every crystal of over 24 atoms, and those with Pr, Nd or a noble gas.", "properties": {"valence offset": {"bar": "missed, with a mean error in a change of 0.92 eV, against a bar of 0.35 and 1.76 for predicting no change", "least_change_taken_as_resolved": "0.95 eV"}, "conduction offset": {"bar": "missed, with a mean error in a change of 0.70 eV, against a bar of 0.35 and 1.42 for predicting no change", "least_change_taken_as_resolved": "0.95 eV"}}}, "known_limit": "Our DFT code often warns that a k-mesh, which is shifted off Γ, lacks the crystal's symmetry. For 107 bulk crystals with that warning, the HSE06 gaps were within 0.1 eV of VASP's. Its effect on the slabs is untested.", "warnings": ["Only those faces of Si₃N₄ that have small cells were tried, so it may have one of lower energy.", "Nothing tests how far the two crystals would react in time, or whether this interface could be grown. Other faces, endings or oxygen contents can give very different values."], "caution": "Some of these results are doubtful; see the notes after them.", "substrate": {"formula": "Si3N4", "space_group": "P31c", "lattice_lengths_A": [7.744, 7.744, 5.614], "face": "(10-10)", "cells_in_the_ending": 1, "outer_planes_before_relaxing": "N₂, Si₂N at 0.5 Å, Si at 1.1 Å, Si at 1.7 Å (the cut goes through a plane of N₄, and leaves it partly filled, with N₂)", "on_the_relaxed_bare_face": "each element's outermost atom lies at a depth of 0.0 Å for N and 0.7 Å for Si", "hse06_gap_eV": 6.14, "r2scan_rvv10_gap_without_spin_orbit_coupling_eV": 5.31, "spin_orbit_coupling_included": false, "bare_ionisation_energy_eV": 8.44, "bare_electron_affinity_eV": 2.29}, "film": {"formula": "Bi2GeO5", "space_group": "Cmc2_1", "lattice_lengths_A": [15.671, 5.484, 5.356], "face": "(100)", "cells_in_the_ending": 1, "outer_planes_before_relaxing": "O₂, Bi₂ at 1.3 Å, O₂ at 2.4 Å (the cut goes through a plane of O₄, and leaves it partly filled, with O₂)", "on_the_relaxed_bare_face": "each element's outermost atom lies at a depth of 0.0 Å for O, 0.8 Å for Bi and 3.4 Å for Ge", "note": "The lattice lengths are the unstrained crystal's, and the bare levels the strained film's.", "hse06_gap_eV": 3.43, "r2scan_rvv10_gap_without_spin_orbit_coupling_eV": 2.92, "spin_orbit_coupling_included": true, "bare_ionisation_energy_eV": 7.93, "bare_electron_affinity_eV": 4.49}, "fit": "3 cells of Bi₂GeO₅(100) on 2 of Si₃N₄(10-10), with [010] along [0001], in 86.9 Å² and 312 atoms; the film is strained by +2.4% and −3.6% in the plane and +0.4% along its normal", "values": {"valence_offset_eV": -0.84, "conduction_offset_eV": -3.55, "work_of_separation_J_per_m2": 3.54, "shortest_distance_across_A": 1.62, "interface_dipole_eV": -1.35, "alignment": "staggered (type II), with the lower conduction edge in Bi₂GeO₅ and the higher valence edge in Si₃N₄"}, "standard_errors": {}, "definitions": {"valence_offset_eV": "The film's valence edge less the substrate's.", "conduction_offset_eV": "The film's conduction edge less the substrate's.", "work_of_separation_J_per_m2": "The energy to part the interface into two relaxed slabs, with the film still strained.", "shortest_distance_across_A": "The shortest distance between an atom of the substrate and one of the film.", "interface_dipole_eV": "How far joining raises the film's levels against the substrate's, from where a common vacuum level puts them."}, "search": ["the learned potential PET-MAD, with D3's dispersion, relaxed 64 placings of 2 pairs of endings, and has a work of separation of 3.60 J/m² for this one", "Si₃N₄ ends, before relaxing and in one cell of its face, in N₂, Si₂N at 0.5 Å, Si at 1.1 Å, Si at 1.7 Å (the cut goes through a plane of N₄, and leaves it partly filled, with N₂)", "Bi₂GeO₅ ends, before relaxing and in one cell of its face, in O₂, Bi₂ at 1.3 Å, O₂ at 2.4 Å (the cut goes through a plane of O₄, and leaves it partly filled, with O₂)"], "other_endings": ["in the same DFT with Si₃N₄ ending in Si, SiN at 0.7 Å, N₄ at 1.2 Å, Si at 1.7 Å (the cut goes through a plane of Si₂, and leaves it partly filled, with Si), which ranks 0.43 J/m² behind: valence offset −0.63 eV, conduction offset −3.34 eV, dipole +0.63 eV and work of separation 2.88 J/m², with a bare ionisation energy of 6.67 eV for Si₃N₄ and O–Si nearest across (its joined cell's furthest atom, of Bi, moved 2.53 Å; less sure, for states deep in a bare slab's gap, a rearranged joined cell, the start of a reaction or of mixing and a slab that may have changed form)"], "bonding": "shortest distance across 1.62 Å (O–Si, the film's atom first); contacts within 1.17 times their covalent radii and 0.7 Å of both atoms' shortest: O–Si 6.9 per nm² at 1.62–1.66 Å, Bi–N 9.2 per nm² at 2.21–2.56 Å, Bi–Si 1.2 per nm² at 2.83 Å", "structure": {"cell_A": [[5.614, 0.0, 0.0], [0.0, 15.488, 0.0], [0.0, 0.0, 57.6]], "symbols": "N N N Si Si Si Si N N N N N Si Si Si Si N N N N N Si Si Si Si N N N N N N Si Si Si Si N N N N N Si Si Si Si N N N N N Si Si Si Si N N N N N N Si Si Si Si N N N N N Si Si Si Si N N N N N Si Si Si Si N N N N N N Si Si Si Si N N N N N Si Si Si Si N N N N N Si Si Si Si N N N N N N Si Si Si Si N N N N N Si Si Si Si N N N N N Si Si Si Si N N N N N N Si Si Si Si N N N N N Si Si Si Si N N N N N Si Si Si Si N N N O O Bi Bi O O Ge Ge O O O O Bi Bi O O O O Bi Bi O O Ge Ge O O O O Bi Bi O O O O Bi Bi O O Ge Ge O O O O Bi Bi O O O O Bi Bi O O Ge Ge O O O O Bi Bi O O O O Bi Bi O O Ge Ge O O O O Bi Bi O O O O Bi Bi O O Ge Ge O O O O Bi Bi O O O O Bi Bi O O Ge Ge O O O O Bi Bi O O O O Bi Bi O O Ge Ge O O O O Bi Bi O O O O Bi Bi O O Ge Ge O O O O Bi Bi O O", "substrate_atoms": 168, "positions_from_the_learned_potential_A": [[2.78, 3.97, 7.55], [0.84, 6.24, 6.97], [1.52, 1.29, 7.16], [0.68, 0.01, 7.66], [1.84, 5.33, 7.86], [1.75, 2.57, 8.16], [4.16, 3.57, 8.82], [0.14, 2.8, 9.06], [3.02, 2.41, 9.36], [5.45, 0.0, 9.21], [1.54, 5.55, 9.53], [4.27, 5.07, 9.73], [5.6, 6.18, 9.98], [5.58, 1.43, 10.25], [2.8, 5.23, 10.65], [2.79, 2.24, 11.01], [1.44, 1.18, 11.22], [4.35, 1.65, 11.51], [2.49, 3.85, 11.62], [0.18, 6.54, 11.67], [2.99, 6.52, 11.77], [1.59, 7.45, 12.13], [4.45, 6.43, 12.71], [4.45, 1.63, 13.26], [2.81, 4.09, 13.28], [4.34, 4.9, 13.53], [3.02, 2.45, 13.81], [1.64, 7.74, 13.83], [4.45, 7.74, 13.83], [0.22, 2.45, 13.85], [1.53, 4.9, 14.14], [5.61, 4.09, 14.38], [1.64, 1.63, 14.41], [1.64, 6.43, 14.96], [4.45, 7.43, 15.53], [0.22, 6.5, 15.95], [3.02, 6.54, 15.97], [5.3, 3.87, 16.07], [1.53, 1.69, 16.14], [4.34, 1.16, 16.45], [5.61, 2.3, 16.72], [5.61, 5.22, 17.1], [2.81, 1.35, 17.27], [2.81, 6.17, 17.65], [1.53, 5.03, 17.92], [4.34, 5.56, 18.23], [2.49, 7.74, 18.3], [0.22, 2.66, 18.41], [3.02, 2.63, 18.43], [1.64, 3.56, 18.84], [4.45, 2.56, 19.42], [4.45, 5.5, 19.96], [2.81, 0.22, 19.99], [4.34, 1.03, 20.24], [3.02, 6.32, 20.52], [1.64, 3.87, 20.54], [4.45, 3.87, 20.54], [0.22, 6.32, 20.56], [1.53, 1.03, 20.85], [5.61, 0.22, 21.09], [1.64, 5.5, 21.12], [1.65, 2.56, 21.66], [4.46, 3.57, 22.24], [0.23, 2.64, 22.63], [3.03, 2.67, 22.67], [5.28, 0.01, 22.75], [1.55, 5.55, 22.87], [4.36, 5.03, 23.16], [0.02, 6.17, 23.45], [0.02, 1.36, 23.77], [2.84, 5.23, 24.01], [2.84, 2.29, 24.35], [1.54, 1.18, 24.62], [4.38, 1.71, 24.89], [2.58, 3.86, 25.07], [0.25, 6.5, 25.14], [3.08, 6.54, 25.12], [1.67, 7.41, 25.55], [4.49, 6.52, 26.19], [4.7, 1.64, 26.58], [2.92, 3.99, 26.74], [4.23, 5.09, 27.16], [3.46, 2.52, 27.41], [4.47, 0.05, 27.18], [2.78, 11.72, 7.55], [0.84, 13.99, 6.97], [1.52, 9.03, 7.16], [0.68, 7.75, 7.66], [1.84, 13.07, 7.86], [1.75, 10.31, 8.16], [4.16, 11.32, 8.82], [0.14, 10.54, 9.06], [3.02, 10.15, 9.36], [5.45, 7.74, 9.21], [1.54, 13.3, 9.53], [4.27, 12.81, 9.73], [5.6, 13.92, 9.98], [5.58, 9.18, 10.25], [2.8, 12.98, 10.65], [2.79, 9.98, 11.01], [1.44, 8.93, 11.22], [4.35, 9.4, 11.51], [2.49, 11.59, 11.62], [0.18, 14.29, 11.67], [2.99, 14.26, 11.77], [1.59, 15.2, 12.13], [4.45, 14.17, 12.71], [4.45, 9.37, 13.26], [2.81, 11.84, 13.28], [4.34, 12.64, 13.53], [3.02, 10.2, 13.81], [1.64, 15.49, 13.83], [4.45, 15.49, 13.83], [0.22, 10.2, 13.85], [1.53, 12.64, 14.14], [5.61, 11.84, 14.38], [1.64, 9.37, 14.41], [1.64, 14.17, 14.96], [4.45, 15.17, 15.53], [0.22, 14.24, 15.95], [3.02, 14.28, 15.97], [5.3, 11.62, 16.07], [1.53, 9.43, 16.14], [4.34, 8.9, 16.45], [5.61, 10.05, 16.72], [5.61, 12.97, 17.1], [2.81, 9.09, 17.27], [2.81, 13.92, 17.65], [1.53, 12.77, 17.92], [4.34, 13.3, 18.23], [2.49, 15.49, 18.3], [0.22, 10.41, 18.41], [3.02, 10.37, 18.43], [1.64, 11.3, 18.84], [4.45, 10.3, 19.42], [4.45, 13.24, 19.96], [2.81, 7.97, 19.99], [4.34, 8.77, 20.24], [3.02, 14.07, 20.52], [1.64, 11.62, 20.54], [4.45, 11.62, 20.54], [0.22, 14.07, 20.56], [1.53, 8.77, 20.85], [5.61, 7.97, 21.09], [1.64, 13.24, 21.12], [1.63, 10.3, 21.66], [4.44, 11.3, 22.24], [0.2, 10.36, 22.65], [3.01, 10.41, 22.66], [5.29, 7.74, 22.79], [1.5, 13.29, 22.82], [4.32, 12.78, 23.12], [5.59, 13.92, 23.4], [5.58, 9.1, 23.83], [2.78, 12.99, 23.92], [2.76, 10.06, 24.35], [1.5, 8.9, 24.66], [4.29, 9.48, 24.93], [2.46, 11.66, 24.98], [0.18, 14.32, 25.06], [2.98, 14.32, 24.99], [1.6, 15.18, 25.51], [4.34, 14.29, 26.02], [4.36, 9.47, 26.67], [2.87, 11.88, 26.62], [4.31, 12.83, 26.9], [3.04, 10.33, 27.31], [4.5, 7.85, 27.27], [1.25, 10.45, 50.63], [2.61, 13.03, 50.63], [0.87, 8.57, 49.8], [2.99, 11.15, 49.79], [1.44, 11.96, 48.26], [2.4, 9.38, 48.26], [3.66, 8.81, 47.21], [0.19, 11.39, 47.21], [4.29, 12.34, 47.54], [5.17, 9.75, 47.53], [3.17, 8.92, 45.54], [0.68, 11.51, 45.55], [3.21, 11.26, 44.55], [0.7, 8.68, 44.56], [1.99, 12.64, 43.26], [1.89, 10.06, 43.26], [4.7, 10.06, 43.27], [4.8, 12.64, 43.27], [3.51, 8.67, 41.97], [0.4, 11.26, 41.99], [3.77, 11.64, 40.86], [0.11, 9.03, 40.86], [0.88, 8.77, 39.34], [2.99, 11.36, 39.33], [1.42, 12.22, 39.34], [2.45, 9.65, 39.34], [0.11, 9.03, 37.81], [3.76, 11.64, 37.81], [0.4, 11.26, 36.68], [3.5, 8.68, 36.7], [4.79, 12.64, 35.4], [4.7, 10.06, 35.4], [1.9, 10.06, 35.41], [1.99, 12.64, 35.41], [0.7, 8.67, 34.1], [3.21, 11.26, 34.12], [1.05, 11.58, 32.94], [2.99, 8.96, 33.1], [3.69, 8.71, 31.55], [0.13, 11.28, 31.52], [4.25, 12.22, 31.64], [5.25, 9.57, 31.5], [2.78, 9.16, 30.14], [0.76, 11.53, 29.92], [2.89, 11.31, 29.35], [0.57, 8.61, 28.57], [1.76, 12.5, 27.65], [0.12, 10.14, 27.23], [1.25, 0.12, 50.63], [2.61, 2.7, 50.63], [0.87, 13.73, 49.8], [2.99, 0.83, 49.79], [1.44, 1.63, 48.26], [2.4, 14.54, 48.26], [3.66, 13.97, 47.21], [0.19, 1.07, 47.21], [4.29, 2.01, 47.54], [5.17, 14.92, 47.53], [3.17, 14.08, 45.54], [0.68, 1.18, 45.55], [3.21, 0.94, 44.55], [0.7, 13.84, 44.56], [1.99, 2.32, 43.26], [1.89, 15.23, 43.26], [4.7, 15.22, 43.27], [4.8, 2.32, 43.27], [3.51, 13.83, 41.97], [0.4, 0.94, 41.99], [3.77, 1.31, 40.86], [0.11, 14.19, 40.86], [0.88, 13.93, 39.34], [2.99, 1.03, 39.33], [1.42, 1.9, 39.34], [2.45, 14.81, 39.34], [0.11, 14.19, 37.81], [3.76, 1.31, 37.81], [0.4, 0.94, 36.68], [3.5, 13.84, 36.7], [4.79, 2.32, 35.4], [4.7, 15.23, 35.4], [1.9, 15.22, 35.41], [1.99, 2.32, 35.41], [0.7, 13.83, 34.1], [3.21, 0.94, 34.12], [0.88, 1.4, 32.85], [2.9, 14.26, 32.95], [3.72, 13.95, 31.46], [0.07, 1.1, 31.35], [4.06, 1.9, 31.34], [5.26, 14.84, 31.42], [3.0, 14.0, 29.9], [0.71, 1.44, 29.78], [2.74, 0.77, 28.68], [0.11, 13.66, 28.4], [0.47, 2.39, 27.0], [1.59, 15.24, 27.15], [1.25, 5.29, 50.63], [2.61, 7.87, 50.63], [0.87, 3.41, 49.8], [2.99, 5.99, 49.79], [1.44, 6.8, 48.26], [2.4, 4.22, 48.26], [3.66, 3.65, 47.21], [0.19, 6.23, 47.21], [4.29, 7.17, 47.54], [5.17, 4.59, 47.53], [3.17, 3.76, 45.54], [0.68, 6.35, 45.55], [3.21, 6.1, 44.55], [0.7, 3.51, 44.56], [1.99, 7.48, 43.26], [1.89, 4.9, 43.26], [4.7, 4.9, 43.27], [4.8, 7.48, 43.27], [3.51, 3.51, 41.97], [0.4, 6.1, 41.99], [3.77, 6.48, 40.86], [0.11, 3.87, 40.86], [0.88, 3.61, 39.34], [2.99, 6.19, 39.33], [1.42, 7.06, 39.34], [2.45, 4.49, 39.34], [0.11, 3.87, 37.81], [3.76, 6.48, 37.81], [0.4, 6.1, 36.68], [3.5, 3.51, 36.7], [4.79, 7.48, 35.4], [4.7, 4.9, 35.4], [1.9, 4.9, 35.41], [1.99, 7.48, 35.41], [0.7, 3.51, 34.1], [3.21, 6.1, 34.12], [1.01, 6.59, 32.8], [2.89, 3.88, 33.01], [3.68, 3.64, 31.49], [0.12, 6.13, 31.4], [4.15, 7.0, 31.34], [5.29, 4.42, 31.63], [3.0, 4.2, 30.01], [0.7, 6.24, 29.76], [2.9, 6.15, 28.91], [5.59, 3.75, 28.53], [1.75, 7.52, 27.19], [1.73, 4.73, 27.63]], "relaxed_positions_A": [[2.78, 3.97, 7.55], [0.84, 6.24, 6.97], [1.52, 1.29, 7.16], [0.68, 0.01, 7.66], [1.84, 5.33, 7.86], [1.75, 2.57, 8.16], [4.16, 3.57, 8.82], [0.14, 2.8, 9.06], [3.02, 2.41, 9.36], [5.45, 0.0, 9.21], [1.54, 5.55, 9.53], [4.27, 5.07, 9.73], [5.6, 6.18, 9.98], [5.58, 1.43, 10.25], [2.8, 5.23, 10.65], [2.79, 2.24, 11.01], [1.44, 1.18, 11.22], [4.35, 1.65, 11.51], [2.49, 3.85, 11.62], [0.18, 6.54, 11.67], [2.99, 6.52, 11.77], [1.59, 7.45, 12.13], [4.45, 6.43, 12.71], [4.45, 1.63, 13.26], [2.81, 4.09, 13.28], [4.34, 4.9, 13.53], [3.02, 2.45, 13.81], [1.64, 7.74, 13.83], [4.45, 7.74, 13.83], [0.22, 2.45, 13.85], [1.53, 4.9, 14.14], [5.61, 4.09, 14.38], [1.64, 1.63, 14.41], [1.64, 6.43, 14.96], [4.45, 7.43, 15.53], [0.22, 6.5, 15.95], [3.02, 6.54, 15.97], [5.3, 3.87, 16.07], [1.53, 1.69, 16.14], [4.34, 1.16, 16.45], [5.61, 2.3, 16.72], [5.61, 5.22, 17.1], [2.81, 1.35, 17.27], [2.81, 6.17, 17.65], [1.53, 5.03, 17.92], [4.34, 5.56, 18.23], [2.49, 7.74, 18.3], [0.22, 2.66, 18.41], [3.02, 2.63, 18.43], [1.64, 3.56, 18.84], [4.45, 2.56, 19.42], [4.45, 5.5, 19.96], [2.81, 0.22, 19.99], [4.34, 1.03, 20.24], [3.02, 6.32, 20.52], [1.64, 3.87, 20.54], [4.45, 3.87, 20.54], [0.22, 6.32, 20.56], [1.53, 1.03, 20.85], [5.61, 0.22, 21.09], [1.64, 5.5, 21.12], [1.65, 2.56, 21.66], [4.46, 3.57, 22.24], [0.23, 2.64, 22.64], [3.03, 2.68, 22.68], [5.3, 0.01, 22.76], [1.56, 5.55, 22.88], [4.36, 5.03, 23.17], [0.02, 6.17, 23.46], [0.03, 1.36, 23.78], [2.85, 5.23, 24.02], [2.84, 2.3, 24.36], [1.54, 1.18, 24.63], [4.38, 1.71, 24.9], [2.59, 3.86, 25.08], [0.25, 6.5, 25.16], [3.08, 6.54, 25.14], [1.67, 7.41, 25.57], [4.49, 6.52, 26.2], [4.71, 1.65, 26.6], [2.92, 3.99, 26.76], [4.23, 5.1, 27.2], [3.45, 2.51, 27.42], [4.47, 0.05, 27.2], [2.78, 11.72, 7.55], [0.84, 13.99, 6.97], [1.52, 9.03, 7.16], [0.68, 7.75, 7.66], [1.84, 13.07, 7.86], [1.75, 10.31, 8.16], [4.16, 11.32, 8.82], [0.14, 10.54, 9.06], [3.02, 10.15, 9.36], [5.45, 7.74, 9.21], [1.54, 13.3, 9.53], [4.27, 12.81, 9.73], [5.6, 13.92, 9.98], [5.58, 9.18, 10.25], [2.8, 12.98, 10.65], [2.79, 9.98, 11.01], [1.44, 8.93, 11.22], [4.35, 9.4, 11.51], [2.49, 11.59, 11.62], [0.18, 14.29, 11.67], [2.99, 14.26, 11.77], [1.59, 15.2, 12.13], [4.45, 14.17, 12.71], [4.45, 9.37, 13.26], [2.81, 11.84, 13.28], [4.34, 12.64, 13.53], [3.02, 10.2, 13.81], [1.64, 15.49, 13.83], [4.45, 15.49, 13.83], [0.22, 10.2, 13.85], [1.53, 12.64, 14.14], [5.61, 11.84, 14.38], [1.64, 9.37, 14.41], [1.64, 14.17, 14.96], [4.45, 15.17, 15.53], [0.22, 14.24, 15.95], [3.02, 14.28, 15.97], [5.3, 11.62, 16.07], [1.53, 9.43, 16.14], [4.34, 8.9, 16.45], [5.61, 10.05, 16.72], [5.61, 12.97, 17.1], [2.81, 9.09, 17.27], [2.81, 13.92, 17.65], [1.53, 12.77, 17.92], [4.34, 13.3, 18.23], [2.49, 15.49, 18.3], [0.22, 10.41, 18.41], [3.02, 10.37, 18.43], [1.64, 11.3, 18.84], [4.45, 10.3, 19.42], [4.45, 13.24, 19.96], [2.81, 7.97, 19.99], [4.34, 8.77, 20.24], [3.02, 14.07, 20.52], [1.64, 11.62, 20.54], [4.45, 11.62, 20.54], [0.22, 14.07, 20.56], [1.53, 8.77, 20.85], [5.61, 7.97, 21.09], [1.64, 13.24, 21.12], [1.62, 10.3, 21.66], [4.43, 11.29, 22.24], [0.2, 10.37, 22.66], [3.0, 10.41, 22.68], [5.31, 7.74, 22.8], [1.5, 13.29, 22.83], [4.32, 12.78, 23.13], [5.59, 13.92, 23.4], [5.58, 9.1, 23.84], [2.79, 12.99, 23.93], [2.76, 10.07, 24.36], [1.5, 8.91, 24.69], [4.29, 9.49, 24.95], [2.47, 11.66, 24.99], [0.18, 14.32, 25.07], [2.98, 14.32, 25.0], [1.6, 15.18, 25.51], [4.34, 14.3, 26.02], [4.37, 9.48, 26.68], [2.87, 11.89, 26.64], [4.3, 12.85, 26.93], [3.04, 10.34, 27.34], [4.5, 7.85, 27.28], [1.24, 10.46, 50.64], [2.61, 13.03, 50.64], [0.86, 8.57, 49.81], [2.98, 11.16, 49.8], [1.44, 11.97, 48.27], [2.39, 9.38, 48.27], [3.65, 8.82, 47.22], [0.19, 11.4, 47.22], [4.29, 12.34, 47.55], [5.16, 9.76, 47.54], [3.16, 8.92, 45.55], [0.68, 11.52, 45.56], [3.21, 11.27, 44.56], [0.69, 8.68, 44.58], [1.98, 12.65, 43.27], [1.89, 10.07, 43.28], [4.7, 10.07, 43.28], [4.79, 12.65, 43.28], [3.5, 8.68, 41.98], [0.4, 11.27, 42.0], [3.76, 11.64, 40.87], [0.11, 9.04, 40.88], [0.88, 8.77, 39.35], [2.98, 11.36, 39.35], [1.41, 12.23, 39.35], [2.45, 9.65, 39.35], [0.11, 9.04, 37.82], [3.76, 11.64, 37.82], [0.4, 11.27, 36.69], [3.5, 8.68, 36.71], [4.79, 12.65, 35.41], [4.69, 10.07, 35.41], [1.89, 10.07, 35.42], [1.98, 12.65, 35.42], [0.7, 8.68, 34.11], [3.21, 11.27, 34.13], [1.05, 11.57, 32.98], [2.98, 8.95, 33.12], [3.68, 8.7, 31.57], [0.14, 11.26, 31.55], [4.26, 12.22, 31.68], [5.25, 9.56, 31.54], [2.8, 9.14, 30.14], [0.76, 11.52, 29.94], [2.89, 11.3, 29.36], [0.55, 8.59, 28.6], [1.76, 12.51, 27.68], [0.11, 10.15, 27.28], [1.24, 0.13, 50.64], [2.61, 2.71, 50.64], [0.86, 13.74, 49.81], [2.98, 0.83, 49.8], [1.44, 1.64, 48.27], [2.39, 14.55, 48.27], [3.65, 13.98, 47.22], [0.19, 1.07, 47.22], [4.29, 2.02, 47.55], [5.16, 14.92, 47.54], [3.16, 14.09, 45.55], [0.68, 1.19, 45.56], [3.21, 0.94, 44.56], [0.69, 13.84, 44.58], [1.98, 2.32, 43.27], [1.89, 15.23, 43.28], [4.7, 15.23, 43.28], [4.79, 2.32, 43.28], [3.5, 13.84, 41.98], [0.4, 0.94, 42.0], [3.76, 1.32, 40.87], [0.11, 14.2, 40.88], [0.88, 13.94, 39.35], [2.98, 1.04, 39.35], [1.41, 1.9, 39.35], [2.45, 14.82, 39.35], [0.11, 14.2, 37.82], [3.76, 1.32, 37.82], [0.4, 0.94, 36.69], [3.5, 13.84, 36.71], [4.79, 2.32, 35.41], [4.69, 15.23, 35.41], [1.89, 15.23, 35.42], [1.98, 2.32, 35.42], [0.7, 13.84, 34.11], [3.21, 0.94, 34.13], [0.88, 1.38, 32.9], [2.9, 14.24, 32.98], [3.73, 13.94, 31.49], [0.07, 1.1, 31.38], [4.05, 1.89, 31.4], [5.27, 14.84, 31.47], [3.02, 13.97, 29.92], [0.71, 1.46, 29.82], [2.73, 0.77, 28.68], [0.1, 13.66, 28.41], [0.47, 2.4, 27.03], [1.58, 15.24, 27.16], [1.24, 5.29, 50.64], [2.61, 7.87, 50.64], [0.86, 3.41, 49.81], [2.98, 5.99, 49.8], [1.44, 6.8, 48.27], [2.39, 4.22, 48.27], [3.65, 3.65, 47.22], [0.19, 6.23, 47.22], [4.29, 7.18, 47.55], [5.16, 4.6, 47.54], [3.16, 3.76, 45.55], [0.68, 6.35, 45.56], [3.21, 6.1, 44.56], [0.69, 3.52, 44.58], [1.98, 7.48, 43.27], [1.89, 4.91, 43.28], [4.7, 4.91, 43.28], [4.79, 7.48, 43.28], [3.5, 3.51, 41.98], [0.4, 6.11, 42.0], [3.76, 6.48, 40.87], [0.11, 3.87, 40.88], [0.88, 3.61, 39.35], [2.98, 6.2, 39.35], [1.41, 7.07, 39.35], [2.45, 4.49, 39.35], [0.11, 3.87, 37.82], [3.76, 6.48, 37.82], [0.4, 6.1, 36.69], [3.5, 3.52, 36.71], [4.79, 7.48, 35.41], [4.69, 4.91, 35.41], [1.89, 4.91, 35.42], [1.98, 7.48, 35.42], [0.7, 3.51, 34.11], [3.21, 6.11, 34.13], [1.01, 6.57, 32.83], [2.88, 3.87, 33.05], [3.66, 3.63, 31.52], [0.12, 6.11, 31.43], [4.15, 6.98, 31.39], [5.28, 4.41, 31.67], [2.98, 4.19, 30.04], [0.68, 6.22, 29.78], [2.9, 6.14, 28.91], [5.6, 3.77, 28.55], [1.75, 7.52, 27.22], [1.73, 4.73, 27.65]], "largest_force_eV_per_A": 0.068}, "notes_on_the_results": {"warnings": ["Si₃N₄'s bare levels, and so the dipole, are those of its partly filled plane, and may be far from a real surface's. So may the line-up, where the crystals hardly bond.", "Bi₂GeO₅'s bare levels, and so the dipole, are those of its partly filled plane, and may be far from a real surface's. So may the line-up, where the crystals hardly bond.", "The joined cell has rearranged, moving an atom of O in Bi₂GeO₅ by 1.8 Å, and another search could end elsewhere.", "The crystals have begun to react or mix, and the values include that. These atoms have lost at least half of their shortest bonds to their own crystal, and are bonded to the other: 2 O of Bi₂GeO₅ (from Bi to Si).", "Alone, the slab of Si₃N₄ has rearranged, moving an atom of N by 1.2 Å. Its bare levels are that slab's, and the work is measured against it.", "The comparison with measurements had no search of the whole zone, and took every spin–orbit shift from r²SCAN, so it doesn't test how the edges of Bi₂GeO₅ are found here."]}, "run_times": ["structure search with the learned potential PET-MAD and D3 (312 atoms): 1,547 s on 16 vCPUs (AMD EPYC).", "r²SCAN+rVV10 potentials and edges of a bulk crystal in our DFT code, 2 runs (16 to 28 atoms): 8 to 19 s each on 16 vCPUs (AMD EPYC).", "HSE06 band edges of a bulk crystal in our DFT code, 2 runs (16 to 28 atoms): 12 to 34 s each on 16 vCPUs (AMD EPYC, Intel Xeon).", "r²SCAN+rVV10 relaxation of a slab in our DFT code, 5 runs (144 to 312 atoms): 122 to 2,797 s each on 16 vCPUs (AMD EPYC, Intel Xeon).", "r²SCAN+rVV10 single point of a slab in our DFT code, 5 runs (144 to 312 atoms): 103 to 918 s each on 16 vCPUs (Intel Xeon).", "HSE06 band edges of Si₃N₄, at listed points and over the zone, in our DFT code (28 atoms): 23 s on 16 vCPUs (AMD EPYC).", "HSE06 band edges of Bi₂GeO₅, at listed points and over the zone, in our DFT code (16 atoms): 24 s on 16 vCPUs (Intel Xeon).", "HSE06 band edges of Bi₂GeO₅ over the zone, without and with spin–orbit coupling, each started from r²SCAN, in our DFT code (16 atoms): 368 s on 16 vCPUs (Intel Xeon)."]}